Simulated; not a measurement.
{"property": "migration barrier, by several methods", "host": "ThO2", "host_structure": "fluorite-type", "defect": "vacancy of Th", "charge": -4, "unpaired_electrons": 0, "definition": "One hop of an atom of Th into the fully charged vacancy, over the shortest distance between two sites of that element (in r²SCAN's perfect crystal, 3.96 Å), counted from the lower of its two ends. It had one elastic band, and no other path or form was sought, so it needn't be the barrier to long-range diffusion. That charge needn't be the stable one.", "in_every_method": "The structures are r²SCAN's, in fixed supercells on the host's r²SCAN lattice, and the other methods' values are at those. A method shares the doubts of those that it builds on. There is no zero-point, thermal or spin–orbit term, and the two functionals have no added dispersion term. The supercells have no spin polarisation. A charged cell has a uniform background, and no correction, which would nearly cancel in a barrier.", "check_against_measurements": "The measured barriers were in cubic halides, LiH, MgO and SrTiO₃, and all but one were under 1 eV, so they say little of other oxides, nitrides or higher charges, whose errors may be several times as large.", "methods": [{"method": "r²SCAN", "program": "dft", "how": "Plane-wave PAW DFT at 520 eV, in 324 sites. The structures were relaxed with Γ alone, and the value is from single points with one mean-value k-point.", "known_error": "It missed 18 measured barriers of vacancies in simple salts and oxides by 0.10 eV on average (at worst 0.34 too low).", "barrier_eV": 5.39, "energies_of_the_band's_images_as_relaxed_eV": [0.0, 2.31, 5.39, 5.39, 3.0, 0.74, 0.0]}, {"method": "HSE06", "program": "dft", "how": "r²SCAN's value, plus the change from r²SCAN to HSE06 in self-consistent single points, in 96 sites at 520 eV with one mean-value k-point.", "known_error": "It missed 18 measured barriers of vacancies in simple salts and oxides by 0.12 eV on average (at worst 0.38 too low).", "barrier_eV": 5.24}, {"method": "RPA+ on r²SCAN's orbitals", "program": "dft", "how": "r²SCAN's value, plus the change from r²SCAN to exact exchange with random-phase correlation and a local short-range correction, evaluated once on r²SCAN's orbitals. That is for the whole cell of 96 sites at 500 eV, without the cores' correlation, at the one k-point (½, ½, 0).", "known_error": "It missed 18 measured barriers of vacancies in simple salts and oxides by 0.09 eV on average (at worst 0.33 too low). Another k-point moved its change by up to 0.24 eV in a test with a small gap, and by 0.03 or less in four others.", "barrier_eV": 5.77, "each_run_with_its_scf": ["37.8 minutes on 32 vCPUs, with 28 GiB", "37.8 minutes on 32 vCPUs, with 28 GiB"]}, {"method": "RPA+ on HSE06's orbitals", "program": "dft", "how": "HSE06's value, plus the change from HSE06 to exact exchange with random-phase correlation and a local short-range correction, evaluated once on HSE06's orbitals. That is for the whole cell of 96 sites at 500 eV, without the cores' correlation, at the one k-point (½, ½, 0).", "known_error": "It missed 18 measured barriers of vacancies in simple salts and oxides by 0.09 eV on average (at worst 0.34 too low). Other k-points moved its change by up to 0.05 eV in five hops in Si and Ge.", "barrier_eV": 5.79, "each_run_with_its_scf": ["40.2 minutes on 32 vCPUs, with 34 GiB", "49.5 minutes on 32 vCPUs, with 34 GiB"]}, {"method": "CCSD(T) embedded in RPA+", "program": "dft", "how": "The value in RPA+ on HSE06's orbitals, plus the change when coupled cluster with singles, doubles and perturbative triples replaces it for 72 electrons on and around 1 Th and 8 O, in the same cell and at the same k-point. It keeps about 8 to 11 virtual natural orbitals for each occupied one, with an MP2 correction for more. The rest of the crystal stays in RPA+.", "known_error": "It missed 18 measured barriers of vacancies in simple salts and oxides by 0.09 eV on average (at worst 0.34 too low). A larger region or more virtual orbitals moved it by up to 0.03 eV in five simple closed-shell hops.", "barrier_eV": 5.84, "each_run_with_its_scf_and_rpa": ["125.0 minutes on 32 vCPUs, with 42 GiB", "122.6 minutes on 32 vCPUs, with 42 GiB"]}], "warnings_in_those_runs": {"correlation_precision": "With these settings, the correlated method runs partly below double precision."}, "structures": {"about": "r²SCAN's places in the smaller cell, in Å, of the atoms near the change, at the minimum and then at the saddle, where like atoms are paired by nearness. A star marks CCSD(T)'s region.", "unit_cell_ang": [[5.602, 0.0, 0.0], [0.0, 5.602, 0.0], [0.0, 0.0, 5.602]], "supercell_ang": [[11.203, 0.0, 0.0], [0.0, 11.203, 0.0], [0.0, 0.0, 11.203]], "atoms": ["Th* 0.00 0.00 0.00 → 0.52 0.00 1.75", "O* 1.22 -1.54 1.22 → 1.48 -1.77 1.32", "O* 1.22 1.54 1.22 → 1.52 1.77 1.36", "O* -1.48 1.40 1.36 → -1.33 1.42 1.48", "O* -1.48 -1.39 1.36 → -1.35 -1.42 1.49", "O* 1.36 -1.39 -1.48 → 1.49 -1.52 -1.58", "O* 1.36 1.40 -1.48 → 1.49 1.51 -1.55", "O* -1.45 -1.41 -1.45 → -1.55 -1.51 -1.54", "O* -1.45 1.41 -1.45 → -1.56 1.51 -1.55", "O 1.22 -1.54 4.29 → 1.14 -1.45 4.07", "O 1.22 1.54 4.29 → 1.14 1.47 4.10", "Th 0.00 2.75 2.75 → -0.07 3.02 2.84", "Th 0.00 -2.75 2.75 → -0.07 -3.02 2.83"]}, "run_times": ["r²SCAN relaxation of the crystal, in the DFT code (12 atoms): 22 s on 16 vCPUs (AMD EPYC).", "r²SCAN relaxation, in the DFT code, 4 runs (95 to 323 atoms): 29 to 236 s each on 16 vCPUs (AMD EPYC).", "r²SCAN elastic band, in the DFT code, 2 runs (95 to 323 atoms): 176 to 631 s each on 32 vCPUs (AMD EPYC, Intel Xeon).", "r²SCAN single point, in the DFT code, 4 runs (95 to 323 atoms): 14 to 197 s each on 16 vCPUs (AMD EPYC).", "HSE06 single point, in the DFT code, 2 runs (95 atoms): 74 to 84 s each on 16 vCPUs (AMD EPYC).", "RPA+ single point on r²SCAN's orbitals, in the DFT code, 2 runs (95 atoms): 2,270 to 2,271 s each on 32 vCPUs (AMD EPYC).", "RPA+ single point on HSE06's orbitals, in the DFT code, 2 runs (95 atoms): 2,416 to 2,969 s each on 32 vCPUs (AMD EPYC).", "CCSD(T) within RPA+ single point on HSE06's orbitals, in the DFT code, 2 runs (95 atoms): 7,357 to 7,503 s each on 32 vCPUs (AMD EPYC)."]}